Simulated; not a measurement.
{"subject": "a clean grain boundary", "material": "MoSi2 (C11b)", "boundary": "(105)[010] symmetric tilt boundary", "method": "Plane-wave PAW DFT in our DFT code, at 0 K, without vibrations or spin–orbit coupling. The cell is a periodic bicrystal of 54 atoms, with two equivalent boundaries about 13 Å apart. r²SCAN relaxed its atoms (to 0.01 eV/Å, from a shaken start in place of the program's test for saddles) and its third vector, with the other two held at r²SCAN's bulk lattice. The boundary's energy is the bicrystal's excess over the perfect crystal, on the same k-points in the plane. The work of separation is the energy to part one boundary into two faces in the same repeat, so it has no plastic work and no larger reconstruction. The faces are as the cut leaves them, and may keep part of the boundary. r²SCAN relaxed the faces on a coarser mesh, and their energy is on the bicrystal's. The values in PBEsol and RPBE are single points on r²SCAN's structures, scaled evenly to each method's own bulk volume. The bicrystal's mesh has 112 k-points, a Gaussian smearing of 0.15 eV is extrapolated to none, and the smooth cutoff's middle is 450 eV in r²SCAN, 450 eV in PBEsol and 450 eV in RPBE. The search for lower electronic states was on for these energies.", "search": "Potentials only proposed the structures. 721 trials, many with annealing, varied the grains' slide and the boundary's number of atoms, in repeats of up to 2 coincidence cells, at the crystal's own composition. Most ran on the learned potential NEP89, and the learned potential PET-MAD ranked the best. The first two searches, which were independent, ended on the same energy. r²SCAN relaxed 5 candidates, and this is the lowest that ended soundly, or the simplest within 0.003 J/m² plus 0.7% of it. The cut is the weakest that the potential found among 36 flat and wavy ones.", "lab_check": "Our energies of conducting compounds' boundaries have no lab check, as we found no usable measurement.", "our_tests": "These are of samples from all our crystals. Of 62 boundaries searched again, about three times as long and from other seeds, 4 fell by 3 to 5% in energy and no other by over 1%. In 30, grains 1.7 times as thick changed the energy by 1.3% on average (at most 6.5%), and the excess volume by 0.03 Å (10% of its mean). Relaxing 13 again, with no symmetry and the program's own tolerances and test for saddles, left 12 within 0.5%, while one grain of the other transformed. On six, VASP's r²SCAN was within 3% of our DFT code's in the work of separation, and in the energy within 4%, or 0.003 J/m² for a twin of 0.02.", "doubts": ["Its work of separation is an upper bound, as a larger repeat or a further search may find a weaker cut."], "geometry": {"relation": "The upper grain is the lower one turned by 180° about the boundary's normal.", "disorientation_deg": 52, "lower_grain's_directions": {"x": "[010]", "y": "[-501]"}, "r²SCAN_lattice_constants_A": [3.202, 3.202, 7.818], "in_series": ["symmetric tilt about [010], at 52° (the tilt angle, which is 0° on (001))"]}, "boundary_energy_J_m2": {"r²SCAN": 1.661, "PBEsol": 1.645, "RPBE": 1.508}, "work_of_separation_J_m2": {"r²SCAN": 3.36, "PBEsol": 3.66, "RPBE": 2.84}, "agreement": "The methods agree on the sign of the boundary's energy, and span 9% of r²SCAN's value. The methods agree on the sign of the work of separation, and span 24% of r²SCAN's value.", "r²SCAN_form": {"about": "A bond joins unlike atoms within 3.28 Å, so any between like atoms go uncounted. An atom is disturbed if its nearest shells, of twelve or more atoms, lie, as a root mean square, over a tenth of the shortest bond from their places in either grain. A hole's radius is the distance from its middle to the nearest nucleus. Counts are for one boundary.", "excess_volume_A3_per_A2": 0.24, "repeat_in_coincidence_cells": 1, "repeat's_area_A2": 28.5, "the_boundary's_plane_is": "a mirror", "disturbed_atoms_per_nm2": 24.5, "net_bonds_missing_per_nm2": 7.0, "bonds_cut_in_separation_per_nm2": 21.0, "shortest_distances_A": {"bicrystal": {"Mo–Mo": 3.14, "Mo–Si": 2.42, "Si–Si": 2.31}, "bulk": {"Mo–Mo": 3.2, "Mo–Si": 2.6, "Si–Si": 2.58}}, "roomiest_hole's_radius_A": {"bicrystal": 2.1, "bulk": 1.73}}, "r²SCAN_sites": {"about": "The 8 most disturbed of the boundary's unlike sites, and then the bulk's.", "columns": ["element", "height_over_the_boundary_A", "in_each_repeat", "bonds", "shortest_bond_A", "mean_bond_A", "voronoi_volume_A3", "bader_charge_e"], "rows": [["Si", 0.0, 1, 6, 2.42, 2.48, 12.2, -0.13], ["Si", 0.0, 1, 4, 2.58, 2.87, 16.6, -0.01], ["Mo", 0.0, 1, 10, 2.58, 2.63, 13.7, 0.24], ["Si", 1.15, 2, 4, 2.52, 2.57, 14.6, -0.06], ["Mo", 1.67, 2, 9, 2.42, 2.55, 13.2, 0.03], ["Si", 2.0, 2, 5, 2.56, 2.62, 13.3, -0.07], ["Si", 2.34, 2, 5, 2.59, 2.65, 14.4, -0.09], ["Mo", 2.89, 2, 10, 2.52, 2.65, 13.6, 0.14], ["Mo", "bulk", null, 10, 2.6, 2.61, 13.3, 0.15], ["Si", "bulk", null, 5, 2.6, 2.61, 13.4, -0.08]]}, "r²SCAN_other_forms": [{"repeat_in_coincidence_cells": 1, "boundary_energy_J_m2": 1.972, "excess_volume_A3_per_A2": 0.35}, {"repeat_in_coincidence_cells": 1, "boundary_energy_J_m2": 2.106, "excess_volume_A3_per_A2": 0.36}], "r²SCAN_structure": {"about": "The relaxed bicrystal, in Cartesian Å. One boundary lies at z = 12.88, and the other at about 0.", "cell": [[3.202, 0.0, 0.0], [-1.601, 8.908, 0.0], [0.0, 0.0, 25.77]], "atoms": ["Si 0.00 5.93 0.00", "Si 0.00 1.87 0.00", "Mo 1.60 3.91 0.00", "Si 1.60 8.08 1.15", "Mo 1.60 1.17 1.67", "Si 0.00 3.21 2.00", "Si 1.60 5.23 2.34", "Mo 0.00 7.19 2.89", "Si 0.00 0.27 3.46", "Si 1.60 2.32 3.91", "Mo 0.00 4.33 4.31", "Si 1.60 6.31 4.76", "Si 0.00 8.33 5.29", "Mo 0.00 1.44 5.77", "Si 1.60 3.45 6.19", "Si 0.00 5.46 6.69", "Mo 1.60 7.47 7.12", "Si 1.60 0.58 7.60", "Si 0.00 2.60 8.12", "Mo 1.60 4.58 8.58", "Si 0.00 6.59 8.98", "Si 1.60 8.63 9.42", "Mo 1.60 1.72 9.99", "Si 0.00 3.68 10.55", "Si 1.60 5.69 10.88", "Mo 0.00 7.74 11.22", "Si 0.00 0.83 11.73", "Si 1.60 2.97 12.88", "Si 1.60 7.04 12.88", "Mo 0.00 5.00 12.88", "Si 0.00 0.83 14.04", "Mo 0.00 7.74 14.55", "Si 1.60 5.69 14.89", "Si 0.00 3.68 15.22", "Mo 1.60 1.72 15.78", "Si 1.60 8.63 16.35", "Si 0.00 6.59 16.79", "Mo 1.60 4.58 17.19", "Si 0.00 2.60 17.65", "Si 1.60 0.58 18.17", "Mo 1.60 7.47 18.65", "Si 0.00 5.46 19.08", "Si 1.60 3.45 19.58", "Mo 0.00 1.44 20.00", "Si 0.00 8.33 20.48", "Si 1.60 6.31 21.01", "Mo 0.00 4.33 21.46", "Si 1.60 2.32 21.86", "Si 0.00 0.27 22.31", "Mo 0.00 7.19 22.88", "Si 1.60 5.23 23.43", "Si 0.00 3.21 23.76", "Mo 1.60 1.17 24.10", "Si 1.60 8.08 24.62"]}, "run_times": ["search for the boundary's low forms, on the learned potential NEP89 (in LAMMPS) and the learned potential PET-MAD, 2 runs: 303 to 320 s each on 16 vCPUs (AMD EPYC, Intel Xeon).", "r²SCAN relaxation of the bulk, in our DFT code (3 atoms): 138 s on 16 vCPUs (AMD EPYC).", "r²SCAN relaxation of one form of the boundary, with single points of it and of the perfect crystal, in our DFT code, 5 runs (54 to 108 atoms): 81 to 129 s each on 16 vCPUs (AMD EPYC).", "r²SCAN single points of the bicrystal and the perfect crystal, in our DFT code, 3 runs (27 atoms): 344 to 373 s each on 16 vCPUs (AMD EPYC).", "search for the weakest cut, on the learned potential PET-MAD (54 atoms): 72 s on 16 vCPUs (AMD EPYC).", "r²SCAN relaxation and single point of the cleaved cell, in our DFT code (54 atoms): 374 s on 16 vCPUs (AMD EPYC).", "PBEsol relaxation of the bulk, in our DFT code (3 atoms): 99 s on 16 vCPUs (AMD EPYC).", "PBEsol single points of the bicrystal and the perfect crystal, in our DFT code (27 atoms): 177 s on 16 vCPUs (AMD EPYC).", "PBEsol single point of the cleaved cell, in our DFT code (54 atoms): 186 s on 16 vCPUs (AMD EPYC).", "RPBE relaxation of the bulk, in our DFT code (3 atoms): 151 s on 16 vCPUs (AMD EPYC).", "RPBE single points of the bicrystal and the perfect crystal, in our DFT code (54 atoms): 103 s on 16 vCPUs (AMD EPYC).", "RPBE single point of the cleaved cell, in our DFT code (54 atoms): 168 s on 16 vCPUs (AMD EPYC)."]}